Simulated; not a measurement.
{"material": "amorphous Si₆₁Y₂₄Ta₈Ti₇ oxide", "family": "silicate, aluminate and oxynitride glasses", "design": {"Al": 0, "Mg": 0, "Sr": 0, "La": 0, "Y": 24, "Sc": 0, "Ta": 8, "Ti": 7, "nitrogen": 0}, "nominal_atomic_percent": {"Si": 20.89, "Y": 8.22, "Ta": 2.74, "Ti": 2.4, "O": 65.75}, "method": "One small cell of this glass, which a learned potential quenched from the melt. r²SCAN in the DFT code relaxed the atoms without spin, in a cell whose volume the potential had set, and HSE06 was run on the result. A gap lies between a cell's highest filled and lowest empty levels at Γ, so tail and defect states count. The formation energy is from the elements' crystals and O₂ and N₂ molecules, with no correction. The quench is many orders of magnitude faster than any real melt's, and the glass has no hydrogen or pores, so a deposited film may be denser or lighter. This composition may crystallise or unmix when it is really melted.", "check_against_measurements": "None of these values has been checked against measurements.", "atoms_in_the_cell": {"O": 54, "Si": 16, "Ta": 3, "Ti": 2, "Y": 7}, "shows_crystalline_order": false, "formation_energy_ev_per_atom": -3.141, "r2scan_gap_ev": 3.461, "hse06_gap_ev": 4.794, "relaxation": {"converged": true, "steps": 8, "energy_change_ev": -0.211, "largest_force_left_ev_per_angstrom": 0.067}, "structure_from_the_learned_potential": {"cubic_cell_side_angstrom": 10.581, "positions_angstrom": {"O": [[0.591, 3.343, 8.038], [0.832, 9.634, 4.282], [10.47, 5.806, 7.386], [9.173, 2.708, 3.688], [3.711, 1.385, 1.432], [3.569, 2.942, 3.73], [2.945, 10.506, 9.953], [6.959, 7.963, 1.57], [6.731, 8.948, 4.511], [2.793, 7.82, 8.232], [10.47, 8.009, 2.145], [4.571, 9.411, 1.148], [2.904, 8.185, 3.441], [0.645, 1.142, 10.131], [1.201, 3.95, 4.355], [6.534, 10.528, 2.348], [4.2, 0.429, 3.776], [6.699, 9.89, 10.351], [4.475, 7.393, 6.266], [3.019, 5.572, 9.456], [5.707, 2.638, 2.333], [5.068, 7.192, 9.674], [9.634, 1.028, 5.652], [2.511, 7.802, 0.178], [1.659, 3.908, 0.408], [8.295, 5.373, 8.812], [8.571, 8.205, 9.612], [7.045, 1.035, 4.748], [8.225, 5.144, 3.153], [9.451, 4.01, 5.866], [8.768, 9.897, 3.482], [1.82, 1.044, 7.808], [10.146, 6.33, 4.635], [1.654, 1.335, 4.463], [2.045, 10.006, 1.854], [2.723, 9.389, 6.037], [2.672, 2.989, 6.313], [3.097, 3.047, 8.976], [8.851, 0.335, 9.31], [9.316, 1.349, 1.254], [8.082, 2.707, 7.408], [6.752, 4.579, 0.779], [1.807, 6.914, 5.976], [7.218, 9.42, 7.753], [0.725, 9.512, 8.673], [10.336, 4.374, 2.091], [7.12, 6.414, 4.984], [4.212, 4.169, 0.748], [9.224, 2.972, 9.856], [1.79, 5.991, 2.036], [10.099, 8.161, 6.6], [5.586, 5.14, 3.06], [0.021, 5.991, 10.57], [6.859, 3.71, 4.958]], "Si": [[0.185, 6.767, 6.086], [4.363, 1.791, 2.883], [3.043, 4.137, 10.198], [5.482, 4.174, 1.735], [6.201, 9.384, 1.231], [2.29, 2.81, 4.73], [7.214, 10.304, 3.815], [2.041, 2.696, 7.776], [1.554, 0.188, 9.21], [3.347, 10.461, 0.947], [9.63, 1.424, 10.232], [3.465, 7.138, 9.573], [0.791, 5.109, 1.085], [2.999, 7.849, 6.594], [7.833, 9.631, 9.208], [6.871, 5.082, 4.12]], "Ta": [[1.72, 7.901, 1.972], [8.242, 2.353, 5.523], [9.354, 4.057, 7.986]], "Ti": [[10.063, 4.446, 4.106], [2.666, 9.872, 4.155]], "Y": [[0.457, 10.155, 6.409], [6.455, 7.968, 6.352], [10.518, 7.429, 8.99], [8.566, 7.637, 3.332], [8.474, 3.394, 1.559], [7.051, 6.568, 10.262], [10.369, 0.736, 3.242]]}}, "structure_relaxed_by_dft": {"cubic_cell_side_angstrom": 10.581, "positions_angstrom": {"O": [[0.61, 3.362, 8.015], [0.832, 9.646, 4.258], [10.395, 5.829, 7.416], [9.154, 2.744, 3.675], [3.703, 1.395, 1.438], [3.557, 2.931, 3.74], [2.946, 10.526, 9.982], [6.949, 7.953, 1.538], [6.786, 8.927, 4.39], [2.733, 7.767, 8.234], [10.509, 7.968, 2.158], [4.563, 9.403, 1.154], [2.891, 8.152, 3.494], [0.64, 1.169, 10.134], [1.164, 3.848, 4.371], [6.56, 10.535, 2.278], [4.194, 0.398, 3.751], [6.671, 9.84, 10.297], [4.462, 7.357, 6.305], [2.944, 5.591, 9.538], [5.692, 2.658, 2.359], [5.014, 7.191, 9.716], [9.641, 1.063, 5.569], [2.429, 7.849, 0.156], [1.64, 3.857, 0.428], [8.178, 5.292, 8.748], [8.579, 8.176, 9.605], [7.069, 1.018, 4.685], [8.207, 5.175, 3.148], [9.429, 4.021, 5.867], [8.801, 9.912, 3.392], [1.869, 1.09, 7.82], [10.15, 6.32, 4.668], [1.727, 1.271, 4.603], [2.074, 9.988, 1.897], [2.699, 9.329, 6.043], [2.719, 3.058, 6.34], [3.125, 3.085, 9.0], [8.848, 0.316, 9.347], [9.327, 1.383, 1.264], [8.125, 2.677, 7.389], [6.738, 4.599, 0.812], [1.822, 6.814, 5.988], [7.253, 9.392, 7.727], [0.741, 9.573, 8.653], [10.336, 4.421, 2.105], [7.128, 6.428, 4.997], [4.196, 4.202, 0.777], [9.221, 2.975, 9.841], [1.836, 5.977, 1.962], [10.22, 8.195, 6.619], [5.568, 5.161, 3.08], [0.01, 5.937, 10.525], [6.881, 3.72, 4.946]], "Si": [[0.2, 6.76, 6.114], [4.359, 1.78, 2.892], [3.025, 4.142, 10.237], [5.467, 4.192, 1.764], [6.196, 9.377, 1.189], [2.322, 2.774, 4.783], [7.255, 10.315, 3.732], [2.077, 2.742, 7.795], [1.571, 0.235, 9.212], [3.346, 10.465, 0.971], [9.623, 1.428, 10.244], [3.412, 7.146, 9.596], [0.794, 5.091, 1.06], [2.978, 7.785, 6.601], [7.843, 9.605, 9.191], [6.858, 5.104, 4.124]], "Ta": [[1.744, 7.874, 2.003], [8.216, 2.362, 5.502], [9.344, 4.065, 7.986]], "Ti": [[10.073, 4.454, 4.12], [2.657, 9.854, 4.176]], "Y": [[0.504, 10.22, 6.396], [6.415, 8.033, 6.275], [0.005, 7.488, 9.011], [8.534, 7.626, 3.318], [8.478, 3.418, 1.56], [7.003, 6.554, 10.239], [10.39, 0.782, 3.275]]}}, "run_times": ["a learned potential's quench at 7 K/ps in LAMMPS, 4 melts to a run, 4 runs (400 atoms): 4,087 to 4,339 s each on 4 vCPUs (AMD EPYC).", "a learned potential's quench of 6 small cells in LAMMPS (79 atoms): 238 s on 4 vCPUs (AMD EPYC).", "r²SCAN relaxation, 6 runs (79 to 82 atoms): 67 to 115 s each on 16 vCPUs (AMD EPYC).", "r²SCAN single point, 6 runs (79 to 82 atoms): 7 to 21 s each on 16 vCPUs (AMD EPYC, Intel Xeon).", "HSE06 single point, 6 runs (79 to 82 atoms): 16 to 23 s each on 16 vCPUs (AMD EPYC, Intel Xeon)."]}